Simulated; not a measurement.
{"series": "Adsorption of the radicals CH3, NH2, OH and F on hydroxylated monoclinic HfO₂(-111), with 2.3 terminal OH, 2.3 bridging OH and 2.3 H₂O per nm²", "what_changes": "the element", "about": "These values are gathered from the members' own records, and the series may have further members that aren't given here. A pair of members is compared in the methods that have both. The methods disagree on it if two put it in opposite orders, each by more than any stated margin, and it's otherwise too close to tell if one is within that margin. Signs are counted likewise. A percentage is null where the mean size is within the margin. Agreement between methods doesn't show that they're right.", "quantities": [{"quantity": "adsorption energy, in eV", "methods_and_checks": ["Plane-wave PAW DFT, with one adsorbate in a periodic slab's cell. A learned potential proposed the poses, r²SCAN+rVV10 relaxed the best, and the other functionals took its lowest structure, which they relaxed again on metals and left as it was elsewhere, so another form may be lower in them. Each value is for the lowest structure found in which the adsorbate stays whole, counted from the clean slab and the free adsorbate, and is negative for binding. A member that reacted in every start, or in effect in its lowest structure, is missing. Reactions weren't searched for and no barrier was calculated, so a member with no remark on a lower product may be only metastable too. Members can also differ in their cell, as each one's coverage shows, and unlike surfaces in their slab's thickness and in how fully they're ended."], "members": [{"member": "NH2", "note": "0.8 per nm²; N bonded to the surface's Hf at 2.28 Å; its class is unchecked against measurements", "r²SCAN+rVV10": -1.08, "rev-vdW-DF2": -1.06, "RPBE-D3": -0.93, "HSE06-D3": -0.94, "ωB97M-V": -0.93}, {"member": "OH", "note": "0.8 per nm²; O bonded to the surface's Hf at 2.14 Å, hydrogen-bonded; its class is unchecked against measurements", "r²SCAN+rVV10": -1.47, "rev-vdW-DF2": -1.54, "RPBE-D3": -1.25, "HSE06-D3": -1.19, "ωB97M-V": -1.05}, {"member": "F", "note": "0.8 per nm²; F bonded to the surface's Hf at 2.00 Å, hydrogen-bonded; its class is unchecked against measurements", "r²SCAN+rVV10": -2.77, "rev-vdW-DF2": -2.87, "RPBE-D3": -2.52, "HSE06-D3": -2.36, "ωB97M-V": -2.28}], "agreement": {"margin": 0.05, "all methods": {"on_each_member's_sign": {"agree": 3, "disagree": 0}, "on_each_pair's_order": {"agree": 3, "disagree": 0}}, "rev-vdW-DF2 against r²SCAN+rVV10": {"on_each_member's_sign": {"agree": 3, "disagree": 0}, "on_each_pair's_order": {"agree": 3, "disagree": 0}, "mean_difference": -0.05, "mean_absolute_difference_as_percent_of_the_mean_size": 3.6, "mean_absolute_difference_in_changes_between_members_as_percent_of_their_mean_size": 7.1}, "RPBE-D3 against r²SCAN+rVV10": {"on_each_member's_sign": {"agree": 3, "disagree": 0}, "on_each_pair's_order": {"agree": 3, "disagree": 0}, "mean_difference": 0.207, "mean_absolute_difference_as_percent_of_the_mean_size": 11.7, "mean_absolute_difference_in_changes_between_members_as_percent_of_their_mean_size": 5.9}, "HSE06-D3 against r²SCAN+rVV10": {"on_each_member's_sign": {"agree": 3, "disagree": 0}, "on_each_pair's_order": {"agree": 3, "disagree": 0}, "mean_difference": 0.277, "mean_absolute_difference_as_percent_of_the_mean_size": 15.6, "mean_absolute_difference_in_changes_between_members_as_percent_of_their_mean_size": 16.0}, "ωB97M-V against r²SCAN+rVV10": {"on_each_member's_sign": {"agree": 3, "disagree": 0}, "on_each_pair's_order": {"agree": 3, "disagree": 0}, "mean_difference": 0.353, "mean_absolute_difference_as_percent_of_the_mean_size": 19.9, "mean_absolute_difference_in_changes_between_members_as_percent_of_their_mean_size": 20.1}}}]}